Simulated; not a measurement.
{"what": "One F atom of 5 eV hits a free monolayer of h-BN, along the normal, as an ion from a plasma would", "aimed_at": "a point 0.1 Å from the highest B atom", "series": "Other records change one of the energy, the projectile, the angle, the aim and the surface.", "method": "Born–Oppenheimer dynamics on r²SCAN forces from plane-wave PAW DFT in VASP, at a cutoff of 400 eV, with the PAW files B_GW, N_GW_new and F_GW_new, the Γ point, Gaussian smearing of 0.08 eV and no dipole correction. Our script moved the atoms by velocity Verlet, with a varying time step. The slab was relaxed in r²SCAN, to forces of 0.01 eV/Å, and starts at rest, with no thermal or zero-point motion. The F arrives as a neutral atom with 5 eV far from the surface, and stands for an ion that has been neutralised on its way in. It starts spin-polarised, and the total spin is free to change. Atoms over 8.1 Å to the side of the first contact have a weak friction, which takes up what would have spread sideways, unless the projectile has touched them or they're off their sites. Spin-polarised states are tried as atoms come loose. They're also tried every 70 steps while a bond is broken. If a trial's state is lower, and the atom or group that gains the moment is loose, that gets the difference back as motion, having been pulled back by too high a state. Otherwise the difference is lost. Whatever comes clear of the slab is taken out of the cell, and its energy is corrected for the rest of its way by calculating it and the slab apart. The run ends 60 fs after the last atom had 1 eV or was on its way out, or at a limit of time or steps. It goes on for up to 510 fs after the hardest collision while a halogen, or a projectile heavier than He, is driven in and most of the energy is potential, since it may then rebound. If a bond has changed, or the slab has gained or lost an atom, it's then relaxed with its back held, which is a sudden quench. In the energy's account and the table of steps, what can't get away counts as it was when taken out.", "surface": "The sheet has the bulk crystal's lattice, and hangs free. The cell is B₇₅N₇₅, over 406 Å², and 0.0 Å thick.", "known_errors": "This is one trajectory, and no yield or mean. The first collision changes smoothly with the aim and the energy, but what leaves and what damage stays can change wholly with a shift of a few tenths of an Å, as a real surface's vibrations would bring. The surface is undamaged, where one under a plasma is soon disordered. The electrons stay in their ground state, so an ion's neutralisation energy and any heating of the electrons are left out. The usual cells' sizes and frictions were tested with the learned potential NEP89 and a ZBL repulsion, on 780 impacts of Ar at 25 to 75 eV on 13 surfaces, against cells of about 800 to 1,500 atoms, which for the amorphous ones were wider but no deeper. The projectile's fate was the same in 97%, and the energy that it kept differed by a mean 0.4% of the impact's. Where either cell lost an atom off its top, both lost as many in about 70%. The counts of broken bonds differed by 28% of their mean. The sheet has no substrate, which would stiffen it, and could catch or send back what passes through. This sort of impact hasn't been checked against measurements.", "doubts": ["Some of these results are doubtful; see the notes after them."], "depths": "Depths count down from the host's top, which is the highest atom of its own elements in the slab at rest, outside any loose molecule, and are negative above that. Bonds are judged by distance.", "first_atoms_near_the_line_of_flight_in_r²SCAN": [{"atom": "B", "depth_Å": 0.0, "off_the_line_by_Å": 0.1, "bonded_to": "3 N", "its_shortest_bond_Å": 1.44, "Bader_charge_e": 2.22}, {"atom": "N", "depth_Å": 0.0, "off_the_line_by_Å": 1.38, "bonded_to": "3 B", "its_shortest_bond_Å": 1.44, "Bader_charge_e": -2.21}, {"atom": "N", "depth_Å": 0.0, "off_the_line_by_Å": 1.41, "bonded_to": "3 B", "its_shortest_bond_Å": 1.44, "Bader_charge_e": -2.22}, {"atom": "N", "depth_Å": 0.0, "off_the_line_by_Å": 1.54, "bonded_to": "3 B", "its_shortest_bond_Å": 1.44, "Bader_charge_e": -2.22}], "outcome_in_r²SCAN": "The F is reflected, but skims along the surface with 0.43 eV, and its motion along the normal is 0.15 eV short of getting away. It was taken out before it met the surface again, so its fate is open. Nothing else leaves within 148 fs. No bond is left broken or new.", "the_trajectory_in_r²SCAN": {"fs": 148, "steps": 78, "the_projectile's_greatest_depth_Å": -1.23, "its_closest_approaches_Å": {"B": 1.07, "N": 1.92}, "what_came_clear": [{"what": "F", "through": "the top", "clear_after_fs": 89, "lacks_along_the_normal_to_get_away_eV": 0.15, "kinetic_energy_sideways_eV": 0.43, "cost_of_the_rest_of_its_way_when_taken_out_eV": 0.47}], "greatest_kinetic_energy_of_one_of_the_slab's_atoms_eV": {"B": {"in_the_trajectory": 3.13, "from_a_head-on_collision_of_two_free_atoms": 4.62}, "N": {"in_the_trajectory": 0.81, "from_a_head-on_collision_of_two_free_atoms": 4.89}}, "where_the_energy_is_at_the_end_eV": {"the_motion_of_all_that_left": 0.76, "the_motion_of_all_that_stayed": 2.42, "potential_energy": 1.7, "taken_up_by_friction": 0.21, "lost_by_the_total's_error": -0.08}, "some_steps": {"columns": ["fs", "the projectile's depth, Å", "its kinetic energy, eV", "its nearest atom, Å", "the slab's kinetic energy, eV", "the potential energy, eV"], "rows": [[1.2, -3.06, 5.42, "B 3.06", 0.0, -0.42], [9.7, -2.43, 5.54, "B 2.42", 0.02, -0.55], [18.0, -1.8, 5.6, "B 1.72", 0.17, -0.76], [26.5, -1.26, 0.85, "B 1.07", 0.91, 3.3], [32.4, -1.28, 0.51, "B 1.48", 4.12, 0.35], [54.7, -1.81, 0.96, "N 2.59", 2.29, 1.77], [76.8, -2.29, 0.82, "N 3.07", 2.64, 1.61], [118.8, null, null, null, 2.09, 2.11]]}}, "the_hardest_collision": {"about": "The step with the greatest force on the projectile, before anything had left. Its potential energy counts from the slab at rest and the projectile far away, and is a single point in each method on r²SCAN's structures.", "fs": 26.5, "depth_Å": -1.26, "nearest_atom": "B", "distance_Å": 1.07, "r²SCAN_force_eV_per_Å": 31.0, "the_projectile's_kinetic_energy_eV": 0.85, "potential_energy_eV": {"r²SCAN": 3.3, "r²SCAN+rVV10": 3.23, "PBEsol": 2.74, "RPBE": 3.68, "HSE06": 3.61}, "the_methods'_spread": "0.94 eV, which is 19% of the impact's energy"}, "starting_structure": {"about": "36 atoms at and beneath the first contact, relaxed in r²SCAN. All places are in Cartesian Å, with x and y from the aim, and z from the host's top. The line of flight crosses x = y = 0 at z = 0.00.", "cell": [[18.754, -10.828, 0.0], [0.0, 21.655, 0.0], [0.0, 0.0, 14.0]], "r²SCAN_gap_on_these_k-points_eV": 5.44, "atoms": ["B -0.09 -0.03 0.00", "N 1.16 -0.76 0.00", "N -0.09 1.41 0.00", "N -1.34 -0.76 0.00", "B 2.41 -0.03 0.00", "B 1.16 2.13 0.00", "B 1.16 -2.20 0.00", "B -1.34 2.13 0.00", "B -1.34 -2.20 0.00", "B -2.59 -0.03 0.00", "N 2.41 1.41 0.00", "N -0.09 -2.92 0.00", "N -2.59 1.41 0.00", "N 3.66 -0.76 0.00", "N 1.16 3.58 0.00", "N 2.41 -2.92 0.00", "N -1.34 3.58 0.00", "N -2.59 -2.92 0.00", "N -3.84 -0.76 0.00", "B 3.66 2.13 0.00", "B 3.66 -2.20 0.00", "B -0.09 4.30 0.00", "B -0.09 -4.36 0.00", "B -3.84 2.13 0.00", "B -3.84 -2.20 0.00", "B 4.91 -0.03 0.00", "B 2.41 4.30 0.00", "B 2.41 -4.36 0.00", "B -2.59 4.30 0.00", "B -2.59 -4.36 0.00", "B -5.10 -0.03 0.00", "N 4.91 1.41 0.00", "N 3.66 3.58 0.00", "N 1.16 -5.09 0.00", "N -3.84 3.58 0.00", "N -1.34 -5.09 0.00"]}, "notes_on_the_results": {"doubts": ["The F that was too slow to get away along the normal was taken out all the same, so the slab afterwards lacks it."]}, "run_times": ["r²SCAN relaxation in VASP (150 atoms): 1,069 s on 32 vCPUs (AMD EPYC).", "single points of a free atom or molecule in VASP, in several spin states (r²SCAN) (1 atoms): 80 s on 16 vCPUs (AMD EPYC).", "a leg of a r²SCAN trajectory in VASP, 5 runs (151 atoms): 1,030 to 7,749 s each on 32 vCPUs (AMD EPYC, Intel Xeon).", "single points in VASP (r²SCAN, r²SCAN+rVV10, PBEsol, RPBE), 2 runs (150 to 151 atoms): 364 to 565 s each on 32 vCPUs (Intel Xeon).", "single points of a free atom or molecule in VASP, in several spin states (r²SCAN, r²SCAN+rVV10, PBEsol, RPBE) (1 atoms): 267 s on 16 vCPUs (AMD EPYC).", "r²SCAN single point in VASP, with Bader's charges by critic2 (150 atoms): 297 s on 32 vCPUs (Intel Xeon).", "single points in VASP (r²SCAN, HSE06), 2 runs (150 to 151 atoms): 1,042 to 1,777 s each on 32 vCPUs (AMD EPYC).", "single points of a free atom or molecule in VASP, in several spin states (r²SCAN, HSE06) (1 atoms): 65 s on 16 vCPUs (AMD EPYC)."]}